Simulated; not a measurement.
{"formula": "Ba3Gd(BO3)3", "space_group": "R-3", "property": "effective masses", "method": {"name": "r²SCAN without spin–orbit coupling or phonons, as the bare bands' conductivity masses, averaged over each edge's carriers at 300 K", "program": "The DFT code and BoltzTraP2 26.3.1"}, "notes": ["A carrier's mass is the harmonic mean over directions.", "The distance to the next band is the least at one k-point, among the states within 0.1 eV of the edge.", "A density-of-states mass is that of one band with both spins which would hold as many carriers.", "Spin–orbit coupling on its heavy atoms can change the masses markedly.", "The moments are held in their order, which a real crystal may have lost at 300 K. Another order, even of nearly the same energy, can halve or double a heavy mass.", "Values are capped at 50 mₑ. A heavier mass is only rough, and the interpolation's noise can make it far too light.", "Coordinates of k are in the reciprocal axes of the conventional cell.", "The remaining notes are on the crystal's structure and ground state.", "The gap in r²SCAN is typically 20 to 30% too narrow, by our tests.", "r²SCAN can choose the wrong magnetic order, or give one to a crystal that really has none."], "caution": "Some of these results are doubtful; see the notes after them.", "structure": {"cell": {"a": 12.946, "c": 9.634}, "sites": [["Ba", "18f", 0.0403, 0.4679, 0.3092], ["Gd", "3a", 0, 0, 0], ["Gd", "3b", 0, 0, 0.5], ["B", "18f", 0.0576, 0.1956, 0.2361], ["O", "18f", 0.0067, 0.2591, 0.1875], ["O", "18f", 0.0409, 0.8815, 0.1475], ["O", "18f", 0.0532, 0.1694, 0.3766]], "relaxed_in": "r²SCAN", "starting_structure": "a guess, made by putting other elements into another crystal's structure, and relaxing or resizing it with learned potentials"}, "values": {"electron_mass_mₑ": "over 50", "electron_masses_by_direction_mₑ": {"in the ab plane": "over 50", "along c": "over 50"}, "electron_density_of_states_mass_mₑ": 20, "effective_density_of_conduction_states_at_300_K_per_cm3": 2.2e+21, "conduction_bottom_at": "zone-boundary point k = (0.5, 0.5, 0)", "distance_to_the_next_conduction_band_of_its_spin_eV": 0.08, "distance_to_the_conduction_bottom_of_the_other_spin_eV": 0.7, "hole_mass_mₑ": 6.2, "hole_masses_by_direction_mₑ": {"in the ab plane": 7.3, "along c": 4.8}, "hole_density_of_states_mass_mₑ": 9.7, "effective_density_of_valence_states_at_300_K_per_cm3": 7.6e+20, "valence_top_at": "near k = (0.57, −0.54, 0.2)", "distance_to_the_next_valence_band_of_its_spin_eV": 0.0, "distance_to_the_valence_top_of_the_other_spin_eV": 0.06}, "ground_state": {"method": "r²SCAN", "program": "dft", "energy_above_hull_meV_per_atom": 0, "magnetic_order": "ferromagnetic", "kind_of_order_is_decided_in_this_method": false}, "notes_on_the_results": {"notes": ["Electrons, whose edge lies at the zone-boundary point k = (0.5, 0.5, 0): 17000 mₑ in the ab plane and 13000 along c, with a harmonic mean of 15000. Their density-of-states mass, that of one band with both spins which would hold as many carriers as all their valleys do, is 19.7 mₑ. At the edge's own wavevector, the next band of its spin lies 0.08 eV higher. Among the states within 0.1 eV of the edge, that vertical distance is no smaller. The other spin's edge lies about 0.70 eV higher.", "HSE06 puts the conduction bottom at Γ, so the electrons' masses may differ from these.", "The conduction bottom is probably gadolinium's empty 4f level, as it chiefly was in 161 of the 162 similar crystals with such heavy electrons whose edges we analysed. The electrons' masses then depend strongly on where that level falls, and in one repeat a second code's was nearly three times as heavy.", "The remaining notes are on the crystal's structure and ground state.", "The magnetic order is undecided, since the lowest states are too close to rank with confidence."], "on_the_method": {"known_error": "We have no test on magnets or on bands as narrow as its electrons' and holes', whose masses depend strongly on the functional, and whose real carriers often hop as small polarons."}}, "run_times": {"this_property": ["r²SCAN single point with band energies, 6 runs (32 atoms, 128 k-points, spin-polarised): from 27 s (bands at 2 k-points) to 4.5 min (bands at 320 k-points) on 16 vCPUs (Intel Xeon), summing to 13 min.", "BoltzTraP2, band interpolation and Boltzmann transport (32 atoms, 26 bands, 355 irreducible k-points): 7 s on 4 vCPUs (AMD EPYC).", "Together these used 3.3 vCPU-hours."]}}